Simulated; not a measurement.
{"material": "Fm-3m PtSn₂(111) on P-3m1 AgBiS₂(0001)", "family": "metals on semiconductors and insulators", "design": {"substrate": "AgBiS2", "film": "PtSn2", "fit": 1}, "method": "Our DFT code. r²SCAN+rVV10 with PAW at 480 eV and a dipole correction, on two stoichiometric slabs that meet at one interface, in vacuum. A metal's slab is about 12 Å thick, and another's about 18 to 22 Å, or less in the densest crystals. The learned potential PET-MAD, with D3, thins the strained film, relaxes each slab's far face, and searches the placings of a few stored endings. It moves a magnetic metal, and some other magnets, only as a whole, and those thin as a usual metal does. For up to three pairs of endings, DFT then relaxes up to 6 Å on each side of the interface, with the rest of the film rigid, and the same atoms of each slab alone. The values are those of the pair with the highest work of separation less the cost of its two cuts, which is the potential's less what the bare slabs gain in DFT. Band edges are the unstrained bulk crystals' in HSE06, plus spin–orbit shifts from r²SCAN in VASP where an element is as heavy as Cu (in a magnet, only with Se, Br, Te or I). They are lined up by the atoms' potentials in each slab's middle, and followed to the interface along any field there. Where a metal's carriers enter r²SCAN's own bands, they are read just behind the relaxed atoms. The crystals were relaxed once beforehand in VASP's r²SCAN+rVV10, and PET-MAD ranked their faces.", "check_against_measurements": {"summary": "The barriers were compared with published measurements on 249 pairs, whatever face was measured and with a pair's two barriers related by its measured gap, and were 0.45 eV off for electrons and 0.53 for holes (root mean square), with the largest misses on wide gaps. Their differences between two substrates under one metal beat predicting none, though for electrons only narrowly without the gaps of over 5 eV, but those between two metals on one substrate didn't: they were 0.44 eV off against 0.38, though 70% of those measured at 0.2 eV or more had the right sign. The works were compared with those of 62 pairs, mostly from liquid drops on ceramics or glass and then raised by 28% (the median by which the solid metals' calculated surface energies exceed their liquids' measured surface tensions), and were 0.76 J/m² too high on average, most of all on nitrides, SiC and diamond, and their differences were worse than predicting none (1.04 against 0.54 J/m²). The dipole is unchecked. Where two metals' barriers were calculated to differ by 0.65 eV or more, the measured difference was typically a third of that, so a ranking of metals is the calculation's, and may not hold in real contacts. The 25 electron barriers that were calculated at 0.6 eV or less, with 1.5 eV or more for holes, were 0.5 eV too low on average. About a fifth of the library was added after this comparison: most of its magnets, ordered alloys and semimetals, every crystal of over 24 atoms, and those with Pr, Nd or a noble gas. Eleven electron barriers with those metals, seven of them Cr's, were then 0.77 eV off, or 0.43 without Cr on BN, which was 2.2 eV too low. Three more were stopped unfinished.", "properties": {"electron barrier": {"bar": "missed, with an error in a change of substrate of 0.63 eV, against a bar of 0.40 and 1.31 for predicting no change", "least_change_taken_as_resolved": "0.65 eV"}, "hole barrier": {"bar": "missed, with an error in a change of substrate of 0.80 eV, against a bar of 0.40 and 1.71 for predicting no change", "least_change_taken_as_resolved": "0.8 eV"}}, "failed": {"a barrier's change between two metals on one substrate": "an error of 0.44 eV, against a bar of 0.40 and 0.38 for predicting no change", "work of separation": "an error in a change of 1.04 J/m², against a bar of 0.45 and 0.54 for predicting no change"}}, "known_limit": "Against measurements of liquid metals on crystals with a gap, this method's works of separation did worse than predicting no change. They are those of ideal, clean faces, and can be many times the measured ones, above all on diamond, SiC and nitrides.", "no_result": "The band edges of bulk AgBiS₂ couldn't be calculated, so no DFT was run on the interface. The electrons did not reach self-consistency.", "run_times": ["structure search with the learned potential PET-MAD and D3 (132 atoms): 252 s on 16 vCPUs (AMD EPYC).", "r²SCAN+rVV10 potentials and edges of a bulk crystal in our DFT code (12 atoms): 5 s on 16 vCPUs (AMD EPYC).", "HSE06 band edges of a bulk crystal in our DFT code (12 atoms): 21 s on 16 vCPUs (Intel Xeon).", "a step, with no result: 388 s on 16 vCPUs (AMD EPYC)."]}